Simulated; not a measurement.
{"formula": "Y8CuSe7", "space_group": "Fm-3m", "property": "plasma frequency and Fermi velocity", "method": {"name": "r²SCAN", "program": "The DFT code and BoltzTraP2 26.3.1", "known_error": "In our tests on 28 metals, its plasma frequencies missed the measured ones by 13% in the median and were mostly too high, most of all in the magnets Fe and FeSn, at 1.7 and 2.6 times the measured."}, "notes": ["BoltzTraP2 interpolated the bands from 364 irreducible k-points. The sums over the Fermi surface are at 300 K, without spin–orbit coupling. The plasma frequency is Drude's, unscreened. All electrons are taken to have one mean free path λ, which isn't calculated. Correlations that make electrons heavier are left out."], "values": {"plasma_frequency_eV": 3.42, "rms_fermi_velocity_1e5_m_per_s": 4.28, "resistivity_times_mean_free_path_1e-16_ohm_m2": 20.5}, "structure": {"cell": {"a": 11.546}, "sites": [["Y", "8c", 0.25, 0.25, 0.25], ["Y", "24e", 0.2377, 0, 0], ["Cu", "4a", 0, 0, 0], ["Se", "4b", 0.5, 0.5, 0.5], ["Se", "24d", 0, 0.25, 0.25]], "relaxed_in": "r²SCAN", "starting_structure": "a guess, made by putting other elements into another crystal's structure, and relaxing or resizing it with learned potentials"}, "ground_state": {"method": "r²SCAN", "program": "dft", "energy_above_hull_meV_per_atom": 4, "magnetic_order": "none"}, "notes_on_the_results": {"notes": ["On their own k-mesh, these sums have 0.59 states per eV and atom at the Fermi level."]}, "run_times": {"this_property": ["r²SCAN single point with band energies (16 atoms, 5×5×5 k-mesh, bands at 16 k-points): 22 s on 4 vCPUs (AMD EPYC).", "r²SCAN single point with band energies, 8 runs (16 atoms, 5×5×5 k-mesh): from 10 s (bands at 29 k-points) to 42 s (bands at 320 k-points) on 16 vCPUs (AMD EPYC), summing to 3.9 min.", "BoltzTraP2, band interpolation and Boltzmann transport, 5 runs (16 atoms, 8 bands): from 4 s (16 irreducible k-points) to 6 s (364 irreducible k-points) on 4 vCPUs (AMD EPYC), summing to 23 s.", "Together these used 66 vCPU-minutes."]}}